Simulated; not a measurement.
{"property": "segregation of a dopant, solute or vacancy to a planar fault", "host": "AlAs", "host_structure": "zinc-blende", "fault": "intrinsic stacking fault on (1 1 1)", "guest": "Zr on a site of Al, at a charge of +1", "series": ["Guests on sites of Al at the intrinsic stacking fault on (1 1 1) in zinc-blende AlAs"], "definition": "A segregation energy is that of the cell with the guest at a site, less that with it at the reference, 12.7 Å from the fault's middle. A negative one means that the fault binds the guest. The cell has a uniform background of opposite charge, and no free carriers. The record is for this charge alone, which needn't be the stable one. The fault is polar: in r²SCAN an electron's potential energy steps by +0.049 eV across it, as the height rises towards the cation face. So a positive guest lies 0.049 eV higher anywhere below the fault, until free carriers screen the step. Its energies are shifted to count from the crystal on the other side, with the repeated cell's own field taken out. Every method takes r²SCAN's step, so they agree more than they otherwise would.", "method": "r²SCAN, with plane waves and PAW, in a fixed periodic cell of 192 sites, in which the faults lie 26 Å apart and the guest 13.9 Å from its images. The learned potential PET-MAD, which knows no charge, relaxed 20 starts, with the guest or its neighbours pushed off each site. r²SCAN relaxed every atom, from each ideal site, shaken and without symmetry. The plane waves faded out smoothly about a cutoff of 390 eV, with Gaussian smearing of 0.01 eV, and energies are taken to zero width. The k-mesh was 2×2×1, shifted off Γ. The DFT code's search for lower electronic states ran on each final structure, and included magnetic ones. HSE06 and PBEsol repeated the main sites as single points on r²SCAN's structures, at 300 and 300 eV. The structures were scaled by 0.999 for PBEsol, which brings the pure host to that functional's own volume. There is no spin–orbit coupling, and no vibration or temperature. Neighbours are listed out to 3.00 Å, or to 1.22 times the nearest one's distance if that is more.", "known_errors": "No segregation energy has been checked against a measurement. Wider or longer cells moved ten guests' energies by 0.003 eV (3%) on average, and at most by 0.019. A search with about three times the starts, and harder shakes, changed one of 32 cases drawn at random by over 0.01 eV: an interstitial H, by 0.08. None of those guests had a lone pair.", "segregation_energy_on_the_site_nearest_the_fault's_middle_eV": {"r2SCAN": -0.08, "HSE06": -0.075, "PBEsol": -0.075}, "agreement": "The methods agree on the sign. They span 0.005, or 7% of their mean size.", "sites": [{"height_ang": 0.41, "segregation_energy_eV": {"r2SCAN": -0.08, "HSE06": -0.075, "PBEsol": -0.075}, "r2SCAN": {"without_the_guest": {"stacking": "hexagonal", "neighbours_ang": "3 As at 2.461, 1 As at 2.467", "bader_charge_e": 2.11}, "neighbours_ang": "3 As at 2.597, 1 As at 2.603", "move_off_the_site_ang": 0.08, "bader_charge_e": 1.8, "gap_on_a_mesh_that_misses_the_band_edges_eV": 1.57}}, {"height_ang": -2.88, "segregation_energy_eV": {"r2SCAN": -0.007, "HSE06": -0.007, "PBEsol": -0.01}, "r2SCAN": {"without_the_guest": {"stacking": "hexagonal", "neighbours_ang": "3 As at 2.461, 1 As at 2.467", "bader_charge_e": 2.11}, "neighbours_ang": "1 As at 2.585, 3 As at 2.596", "move_off_the_site_ang": 0.01, "bader_charge_e": 1.8, "gap_on_a_mesh_that_misses_the_band_edges_eV": 1.55}}, {"height_ang": 3.7, "segregation_energy_eV": {"r2SCAN": -0.062}, "r2SCAN": {"without_the_guest": {"stacking": "cubic", "neighbours_ang": "4 As at 2.459", "bader_charge_e": 2.11}, "neighbours_ang": "3 As at 2.595, 1 As at 2.610", "move_off_the_site_ang": 0.09, "bader_charge_e": 1.81, "gap_on_a_mesh_that_misses_the_band_edges_eV": 1.54}}, {"height_ang": 10.25, "segregation_energy_eV": {"r2SCAN": 0.0}, "r2SCAN": {"without_the_guest": {"stacking": "cubic", "neighbours_ang": "4 As at 2.459", "bader_charge_e": 2.11}, "neighbours_ang": "4 As at 2.594", "move_off_the_site_ang": 0.0, "bader_charge_e": 1.8, "gap_on_a_mesh_that_misses_the_band_edges_eV": 1.49}}, {"height_ang": -12.72, "role": "the reference", "stands_at_eV": 0.049, "r2SCAN": {"without_the_guest": {"stacking": "cubic", "neighbours_ang": "4 As at 2.459", "bader_charge_e": 2.11}, "neighbours_ang": "4 As at 2.594", "move_off_the_site_ang": 0.0, "bader_charge_e": 1.8, "gap_on_a_mesh_that_misses_the_band_edges_eV": 1.47}}], "clean_fault_r2SCAN": {"energy_mJ_per_m2": 27.0, "expansion_along_the_normal_ang": 0.024, "volume_for_each_site_ang3": 22.91}, "perfect_crystal_r2SCAN": {"space_group": "F-43m (216)", "unstrained_cell_to_which_the_indices_refer": {"a_ang": 5.679, "b_ang": 5.679, "c_ang": 5.679, "alpha": 90.0, "beta": 90.0, "gamma": 90.0}, "bulk_modulus_at_fixed_shape_and_sites_GPa": 76, "unstrained_gap_eV": 1.81}, "structures_r2SCAN": {"about": "The atoms are those nearest the guest, in Å from it, with z along the fault's normal.", "cell_ang": [[12.047, -6.955, 0.0], [0.0, 13.91, 0.0], [0.0, 0.0, 26.253]], "at_a_height_of_0.41_ang": ["Zr 0.000 0.000 0.000", "As -2.143 -1.237 -0.788", "As 0.000 2.475 -0.788", "As 2.143 -1.237 -0.788", "As 0.000 0.000 2.603", "As 0.000 0.000 -4.010", "Al -2.037 -1.176 -3.267", "Al 0.000 2.353 -3.267", "Al 2.038 -1.176 -3.267", "Al -2.027 -3.544 0.099", "Al 2.028 -3.544 0.099", "Al -4.083 0.017 0.099", "Al 2.056 3.528 0.099", "Al 4.083 0.017 0.099", "Al -2.055 3.528 0.099", "Al -2.043 -1.179 3.389", "Al 0.001 2.361 3.389", "Al 2.044 -1.179 3.389"], "at_the_reference": ["Zr 0.000 0.000 0.000", "As 0.001 0.001 2.594", "As 2.116 1.222 -0.870", "As 0.001 -2.443 -0.871", "As -2.116 1.223 -0.871", "Al -2.050 -3.518 0.011", "Al -4.071 -0.016 0.011", "Al 2.022 3.536 0.012", "Al 4.073 -0.017 0.011", "Al 2.052 -3.518 0.011", "Al -2.021 3.536 0.011", "Al -2.052 -1.184 3.321", "Al 2.054 -1.184 3.321", "Al 0.001 2.371 3.321", "Al 0.001 -2.336 -3.351", "Al -2.022 1.168 -3.351", "Al 2.024 1.168 -3.350"]}, "run_times": ["r²SCAN relaxation of the perfect crystal, in the DFT code (2 atoms): 7 s on 8 vCPUs (AMD EPYC).", "r²SCAN relaxation of a fault, with single points of it and of the perfect crystal, in the DFT code, 2 runs (16 to 28 atoms): 43 to 103 s each on 16 vCPUs (AMD EPYC).", "a search of a guest's sites and forms on the learned potential PET-MAD (192 atoms): 122 s on 16 vCPUs (AMD EPYC).", "r²SCAN runs of the wide cell without a guest, in the DFT code, 2 runs (192 atoms): 34 to 117 s each on 16 vCPUs (AMD EPYC, Intel Xeon).", "r²SCAN relaxation and single point of a guest at one site, in the DFT code, 5 runs (192 atoms): 397 to 1,256 s each on 16 vCPUs (AMD EPYC, Intel Xeon, Intel Xeon 6975P-C).", "HSE06 single points on r²SCAN's structures, in the DFT code (192 atoms): 53 s on one H100.", "PBEsol search for the perfect crystal's volume, in the DFT code (2 atoms): 4 s on 8 vCPUs (AMD EPYC).", "PBEsol single points on r²SCAN's structures, in the DFT code, 3 runs (192 atoms): 205 to 228 s each on 16 vCPUs (AMD EPYC 9755, Intel Xeon, Intel Xeon Platinum 8488C)."]}